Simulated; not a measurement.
{"series": "The size of Li on a site of Al in crystals with a gap, at the charge 0", "what_changes": "the host", "about": "These values are gathered from the members' own records, and the series may have further members that aren't given here. A pair of members is compared in the methods that have both. The methods disagree on it if two put it in opposite orders, each by more than any stated margin, and it's otherwise too close to tell if one is within that margin. Signs are counted likewise. A percentage is null where the mean size is within the margin. Agreement between methods doesn't show that they're right.", "quantities": [{"quantity": "the relaxation volume, in Å³", "methods_and_checks": ["Plane-wave PAW DFT, from supercells' stresses, with each method on its own lattice. Against measurements, and as a share of their mean size, HSE06 missed the volumes of 12 dopants in Si, Ge, GaAs and diamond by 20% on average, the pressure shifts of 16 levels in Si, Ge, GaAs and InP by 19%, and the traceless dipoles of 6 defects in Si and diamond by 26%, with every clear sign right. Most of those levels' shifts are largely the band's own. No other host was checked, and so no oxide or nitride."], "members": [{"member": "wurtzite AlN", "HSE06": 4.4, "DD-r²SCAN": 4.5, "r²SCAN": 3.9}, {"member": "α-Al2O3", "HSE06": 3.8, "DD-r²SCAN": 3.5, "r²SCAN": 3.8, "HSEsol": 3.5}], "agreement": {"margin": 0.7, "all methods": {"on_each_member's_sign": {"agree": 2, "disagree": 0}, "on_each_pair's_order": {"agree": 0, "disagree": 0, "too_close_to_tell": 1}}, "DD-r²SCAN against HSE06": {"on_each_member's_sign": {"agree": 2, "disagree": 0}, "on_each_pair's_order": {"agree": 0, "disagree": 0, "too_close_to_tell": 1}, "mean_difference": -0.1, "mean_absolute_difference_as_percent_of_the_mean_size": 4.9, "mean_absolute_difference_in_changes_between_members_as_percent_of_their_mean_size": null}, "r²SCAN against HSE06": {"on_each_member's_sign": {"agree": 2, "disagree": 0}, "on_each_pair's_order": {"agree": 0, "disagree": 0, "too_close_to_tell": 1}, "mean_difference": -0.25, "mean_absolute_difference_as_percent_of_the_mean_size": 6.1, "mean_absolute_difference_in_changes_between_members_as_percent_of_their_mean_size": null}}}]}